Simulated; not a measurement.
{"material": "amorphous Si₇₆Mg₁₇Ti₇ oxide", "family": "silicate, aluminate and oxynitride glasses", "design": {"Al": 0, "Mg": 17, "Sr": 0, "La": 0, "Y": 0, "Sc": 0, "Ta": 0, "Ti": 7, "nitrogen": 0}, "nominal_atomic_percent": {"Si": 26.86, "Mg": 6.01, "Ti": 2.47, "O": 64.66}, "method": "One small cell of this glass, which a learned potential quenched from the melt. r²SCAN in the DFT code relaxed the atoms without spin, in a cell whose volume the potential had set, and HSE06 was run on the result. A gap lies between a cell's highest filled and lowest empty levels at Γ, so tail and defect states count. The formation energy is from the elements' crystals and O₂ and N₂ molecules, with no correction. The quench is many orders of magnitude faster than any real melt's, and the glass has no hydrogen or pores, so a deposited film may be denser or lighter. This composition may crystallise or unmix when it is really melted.", "check_against_measurements": "None of these values has been checked against measurements.", "atoms_in_the_cell": {"Mg": 5, "O": 53, "Si": 22, "Ti": 2}, "shows_crystalline_order": false, "formation_energy_ev_per_atom": -2.938, "r2scan_gap_ev": 3.41, "hse06_gap_ev": 4.761, "relaxation": {"converged": true, "steps": 9, "energy_change_ev": -0.106, "largest_force_left_ev_per_angstrom": 0.031}, "structure_from_the_learned_potential": {"cubic_cell_side_angstrom": 10.621, "positions_angstrom": {"Mg": [[2.111, 6.763, 8.842], [9.735, 7.955, 0.069], [8.854, 3.389, 7.008], [7.507, 4.448, 4.399], [6.959, 6.019, 1.931]], "O": [[6.34, 0.014, 6.552], [0.11, 0.566, 7.189], [7.095, 6.397, 3.819], [0.265, 0.93, 9.804], [6.648, 6.005, 8.695], [10.3, 3.28, 8.275], [0.181, 10.617, 1.666], [3.29, 5.479, 4.867], [9.242, 7.466, 4.761], [8.712, 0.242, 5.518], [8.097, 6.908, 0.644], [1.238, 3.844, 4.817], [2.201, 1.848, 8.222], [1.05, 8.102, 10.21], [9.196, 3.566, 5.057], [3.781, 3.668, 9.161], [3.157, 5.819, 10.519], [3.615, 7.99, 4.634], [8.801, 5.485, 7.293], [3.613, 3.117, 3.884], [9.545, 4.364, 0.05], [2.77, 6.939, 7.075], [0.28, 9.49, 5.225], [3.224, 3.485, 6.517], [10.333, 3.276, 2.726], [4.701, 9.789, 3.136], [7.117, 7.242, 6.379], [3.473, 3.568, 1.249], [4.905, 1.615, 2.155], [1.214, 7.054, 4.914], [7.584, 4.162, 2.352], [0.208, 1.468, 4.672], [0.277, 5.792, 8.881], [6.478, 0.617, 9.201], [2.001, 9.953, 8.636], [8.893, 1.681, 0.824], [6.572, 8.544, 9.731], [6.612, 0.815, 3.968], [10.458, 7.645, 7.078], [4.776, 1.746, 7.646], [2.274, 1.453, 2.394], [2.147, 9.414, 2.96], [3.799, 7.561, 1.955], [6.692, 4.627, 6.184], [7.449, 2.257, 7.425], [2.549, 10.258, 0.556], [6.602, 10.363, 1.477], [8.767, 7.406, 9.032], [3.609, 8.187, 9.961], [9.013, 9.834, 10.572], [7.124, 9.019, 4.534], [1.423, 3.919, 10.266], [5.673, 6.559, 0.398]], "Si": [[7.137, 7.023, 9.915], [10.303, 0.301, 5.651], [7.609, 7.524, 4.84], [2.836, 3.957, 5.032], [0.034, 4.204, 9.482], [2.26, 9.167, 10.029], [1.115, 0.702, 8.434], [4.127, 7.059, 0.443], [2.987, 4.166, 10.471], [1.779, 10.612, 1.948], [3.577, 8.654, 3.182], [5.717, 0.332, 2.697], [3.517, 2.686, 7.87], [9.919, 0.513, 0.4], [3.557, 2.447, 2.427], [7.185, 10.508, 5.188], [6.307, 1.229, 7.676], [2.753, 6.882, 5.49], [7.13, 5.802, 7.142], [10.542, 3.044, 4.33], [9.723, 6.601, 8.037], [10.617, 7.923, 5.463]], "Ti": [[8.991, 3.401, 1.509], [7.114, 10.097, 10.389]]}}, "structure_relaxed_by_dft": {"cubic_cell_side_angstrom": 10.621, "positions_angstrom": {"Mg": [[2.118, 6.787, 8.802], [9.748, 7.975, 0.063], [8.825, 3.415, 7.037], [7.499, 4.423, 4.432], [6.984, 6.023, 1.943]], "O": [[6.294, 10.59, 6.541], [0.095, 0.555, 7.194], [7.08, 6.357, 3.847], [0.293, 0.923, 9.803], [6.658, 6.016, 8.724], [10.233, 3.297, 8.342], [0.191, 0.065, 1.664], [3.267, 5.478, 4.833], [9.215, 7.486, 4.762], [8.689, 0.159, 5.523], [8.105, 6.922, 0.655], [1.238, 3.799, 4.83], [2.195, 1.855, 8.204], [1.053, 8.125, 10.229], [9.195, 3.567, 5.081], [3.793, 3.668, 9.153], [3.168, 5.824, 10.494], [3.588, 7.985, 4.61], [8.8, 5.482, 7.336], [3.638, 3.121, 3.891], [9.58, 4.42, 0.111], [2.774, 6.932, 7.041], [0.303, 9.471, 5.239], [3.251, 3.503, 6.518], [10.337, 3.217, 2.74], [4.65, 9.813, 3.101], [7.121, 7.243, 6.4], [3.503, 3.586, 1.252], [4.947, 1.653, 2.164], [1.188, 7.031, 4.887], [7.63, 4.155, 2.358], [0.173, 1.443, 4.691], [0.302, 5.798, 8.879], [6.545, 0.632, 9.184], [2.002, 9.945, 8.623], [8.874, 1.7, 0.782], [6.604, 8.574, 9.715], [6.601, 0.783, 3.976], [10.47, 7.623, 7.069], [4.792, 1.738, 7.666], [2.311, 1.468, 2.381], [2.103, 9.426, 2.951], [3.744, 7.586, 1.926], [6.708, 4.625, 6.23], [7.473, 2.188, 7.333], [2.558, 10.267, 0.552], [6.576, 10.363, 1.468], [8.785, 7.415, 9.047], [3.593, 8.184, 9.93], [9.026, 9.856, 10.583], [7.054, 8.978, 4.511], [1.438, 3.907, 10.269], [5.67, 6.605, 0.416]], "Si": [[7.168, 7.053, 9.914], [10.28, 0.265, 5.663], [7.582, 7.5, 4.858], [2.833, 3.953, 5.034], [0.036, 4.226, 9.515], [2.261, 9.181, 10.024], [1.121, 0.698, 8.422], [4.12, 7.079, 0.43], [3.004, 4.174, 10.464], [1.785, 0.017, 1.935], [3.531, 8.664, 3.164], [5.711, 0.33, 2.692], [3.533, 2.681, 7.866], [9.922, 0.542, 0.388], [3.585, 2.463, 2.427], [7.152, 10.451, 5.187], [6.321, 1.197, 7.643], [2.729, 6.874, 5.463], [7.138, 5.811, 7.168], [10.524, 3.02, 4.355], [9.73, 6.598, 8.046], [10.604, 7.908, 5.461]], "Ti": [[9.025, 3.402, 1.518], [7.132, 10.127, 10.387]]}}, "run_times": ["a learned potential's quench at 7 K/ps in LAMMPS, 4 melts to a run, 4 runs (399 atoms): 3,603 to 5,520 s each on 4 vCPUs (AMD EPYC).", "a learned potential's quench of 6 small cells in LAMMPS (79 atoms): 245 s on 4 vCPUs (AMD EPYC).", "r²SCAN relaxation, 6 runs (79 to 82 atoms): 31 to 145 s each on 16 vCPUs (AMD EPYC, Intel Xeon).", "r²SCAN single point, 6 runs (79 to 82 atoms): 5 to 26 s each on 16 vCPUs (AMD EPYC, Intel Xeon).", "HSE06 single point, 6 runs (79 to 82 atoms): 13 to 26 s each on 16 vCPUs (AMD EPYC, Intel Xeon)."]}